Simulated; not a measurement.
{"material": "AlN with Sr on 16.7% of the cation sites and Si on 16.7% of the cation sites, stress-free", "wanted": "its permittivity, stiffness and piezoelectric constants", "series": ["AlN with 8 X on cation sites and 8 Si on cation sites, in a cell of 48 formula units, stress-free: the element X changes", "AlN with 8 Sr on cation sites and 8 X on cation sites, in a cell of 48 formula units, stress-free: the element X changes", "AlN with n Sr on cation sites and n Si on cation sites, in a cell of 48 formula units, stress-free: the number n changes"], "method": "Plane-wave PAW DFT, at 0 K, in a neutral periodic cell of 48 formula units, Al32Sr8Si8N48, with a smooth cutoff centred at 570 eV. Structures were searched with the learned potential PET-MAD, and relaxed on the forces of r²SCAN+rVV10. The cations are in one fixed quasi-random arrangement. The cell's a and c are relaxed, and it keeps its hexagonal shape.", "phases": {"wurtzite": {"not_found": "It had 1 of its 24 columns turn over. It ended with a mean buckling of 0.6 Å, 1 column flat, and its atoms 0.26 Å rms sideways from their sites."}}, "run_times": ["one phase's search with PET-MAD, and its r²SCAN+rVV10 relaxations, 2 runs (96 atoms): 138 to 287 s each on 8 vCPUs (AMD EPYC, Intel Xeon)."]}